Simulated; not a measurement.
{"formula": "YZn3N3", "space_group": "P6_3/mmc", "property": "lattice thermal conductivity", "of": {"temperature_K": 300}, "method": {"name": "the phonons' Boltzmann equation with three-phonon, four-phonon and isotope scattering, and wave-like tunnelling between branches, on forces from r²SCAN", "program": "The DFT code, phono3py 4.13 and FourPhonon 1.3, with our own scripts for the force constants", "known_error": "In our test of r²SCAN near 300 K on 44 crystals that are bonded in three dimensions, it lay typically 13% above single crystals' measured values and 50% above polycrystals', and one in ten was off by a factor of 2."}, "notes": ["The crystal is taken as perfectly ordered, and any mixing of its elements on one kind of site, as in a solid solution, would usually lower the conductivity, and greatly if their masses differ widely.", "The conductivity is a mean over directions, for the perfect lattice as it is at 0 K, whether or not that survives to this temperature.", "The force constants were fitted to the forces in 56 randomly displaced supercells, with Born charges found by perturbation theory with r²SCAN.", "The strongest bonds set the cubic forces' share, which says little of a loosely held atom.", "The carriers' medians are weighted by the heat that each mode carries, and that of the free path needn't be the product of the other two. These medians follow whichever modes still carry the heat, so more scattering can raise them.", "Branches are counted from the lowest at each wavevector.", "The phonons' mesh has 507 wavevectors, and a listed mode's share of the heat is that of all its equivalent wavevectors together. The modes nearest Γ also stand for the longer waves that the mesh misses, so their shares, and those of the lowest frequencies, depend on the mesh.", "Tunnelling between branches is in the conductivity, and is left out of the shares of the heat and of the medians. Tunnelling isn't calculated again for any figure in grains, with one isotope or without four-phonon scattering.", "The grains' walls are taken to scatter every phonon.", "Wavevectors q are in the reciprocal axes of the conventional cell."], "structure": {"cell": {"a": 3.4, "c": 17.219}, "sites": [["Y", "2a", 0, 0, 0], ["Zn", "2c", "1/3", "2/3", 0.25], ["Zn", "4f", "1/3", "2/3", 0.6329], ["N", "2d", "1/3", "2/3", 0.75], ["N", "4f", "1/3", "2/3", 0.0802]], "relaxed_in": "r²SCAN", "starting_structure": "a guess, made by putting other elements into a structure that a learned potential had relaxed, and scaling its cell"}, "values": {"conductivity_W_per_m_K": 6.6, "conductivity_by_axis_W_per_m_K": {"a": 7.2, "b": 7.2, "c": 5.3}, "isotopically_pure_conductivity_W_per_m_K": 6.8, "conductivity_in_100_nm_grains_W_per_m_K": 5.1, "lattice_thermal_diffusivity_mm2_per_s": 2.4, "isochoric_heat_capacity_MJ_per_m3_K": 2.75, "heat_carriers": {"median_free_path_nm": 13, "median_speed_km_per_s": 3.0, "median_lifetime_ps": 4.9, "percent_of_heat_capacity_that_carries_half_the_heat": 2.3}, "frequency_below_which_heat_is_carried_cm-1": {"50%": 106, "90%": 223}, "percent_of_heat_by_frequency_cm-1": {"0 to 50": 20, "50 to 100": 27, "100 to 150": 26, "150 to 200": 14, "200 to 250": 6, "250 to 300": 3, "over 300": 4}, "percent_of_heat_by_branch": {"1": 11, "2": 11, "3": 7, "4": 3, "5": 11, "6": 3, "7 to 42": 53}, "modes_that_carry_the_most_heat": [{"branch": 5, "at": "q = (1/13, 0, 1/3)", "equivalent_wavevectors": 12, "frequency_cm-1": 68, "speed_km_per_s": 5.8, "lifetime_ps": 11, "percent_of_heat": 5.3}, {"branch": 1, "at": "q = (1/13, 0, 0)", "equivalent_wavevectors": 6, "frequency_cm-1": 30, "speed_km_per_s": 3.4, "lifetime_ps": 37, "percent_of_heat": 4.0}, {"branch": 5, "at": "q = (0, 0, 1/3)", "equivalent_wavevectors": 2, "frequency_cm-1": 43, "speed_km_per_s": 6.6, "lifetime_ps": 38, "percent_of_heat": 4.0}, {"branch": 2, "at": "q = (1/13, 0, 1/3)", "equivalent_wavevectors": 12, "frequency_cm-1": 42, "speed_km_per_s": 3.6, "lifetime_ps": 20, "percent_of_heat": 3.8}, {"branch": 3, "at": "q = (1/13, 0, 0)", "equivalent_wavevectors": 6, "frequency_cm-1": 58, "speed_km_per_s": 6.2, "lifetime_ps": 11, "percent_of_heat": 3.8}, {"branch": 1, "at": "q = (1/13, 0, 1/3)", "equivalent_wavevectors": 12, "frequency_cm-1": 38, "speed_km_per_s": 3.3, "lifetime_ps": 14, "percent_of_heat": 2.2}, {"branch": 2, "at": "q = (1/13, 0, 0)", "equivalent_wavevectors": 6, "frequency_cm-1": 32, "speed_km_per_s": 3.4, "lifetime_ps": 18, "percent_of_heat": 1.9}, {"branch": 1, "at": "q = (0, 0, 1/3)", "equivalent_wavevectors": 2, "frequency_cm-1": 22, "speed_km_per_s": 3.3, "lifetime_ps": 67, "percent_of_heat": 1.8}], "heat_capacity_weighted_anharmonic_linewidth_percent_of_frequency": 2.6, "cubic_forces_at_classical_thermal_displacements_percent_of_harmonic": 17, "four_phonon_percent_of_heat_carrying_phonons_scattering": 9, "tunnelling_percent_of_conductivity": 5}, "ground_state": {"method": "r²SCAN", "program": "dft", "energy_above_hull_meV_per_atom": 0, "magnetic_order": "none"}, "notes_on_the_results": {"notes": ["The conductivity would be 11% higher without four-phonon scattering, and 1% lower in the relaxation-time approximation.", "Our own correction for the longest sound waves, which phono3py's mesh samples poorly, gives 11% of the conductivity.", "A separate calculation of its harmonic spectrum, by frozen waves, found no imaginary mode at its own wavevectors.", "The remaining notes are on the crystal's structure and ground state.", "At its size, the gap in r²SCAN is typically 20 to 40% too narrow, by our tests, and can be under half the real one."]}, "run_times": {"this_property": ["Drawing of randomly displaced supercells: 1 s on 4 vCPUs (Intel Xeon).", "r²SCAN single point, 50 runs: from 8 s (56 atoms, 9 k-points) to 35 s (70 atoms, 24 k-points) on 16 vCPUs (AMD EPYC), summing to 11 min.", "r²SCAN single point, 10 runs (42 atoms): from 16 s to 21 s (both of those: 9 k-points) on 4 vCPUs (AMD EPYC), summing to 2.9 min.", "r²SCAN DFPT permittivity and Born charges with their ground state (14 atoms, 162 k-points, 507-point k-mesh for the density and further k-points of its own for the field's response): 61 s on 16 vCPUs (AMD EPYC).", "phono3py and FourPhonon, phonon Boltzmann transport with three-phonon scattering and randomly sampled four-phonon processes, after a fit of force constants to given forces (14 atoms, 507 three-phonon q-points): 2.0 min on 16 vCPUs (Intel Xeon).", "Together these used 3.9 vCPU-hours."]}}